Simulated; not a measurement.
{"property": "segregation of a dopant, solute or vacancy to a planar fault", "host": "GaAs", "host_structure": "zinc-blende", "fault": "extrinsic stacking fault on (1 1 1)", "guest": "a vacancy of As, at a charge of +1", "series": ["Guests on sites of As at the extrinsic stacking fault on (1 1 1) in zinc-blende GaAs"], "definition": "A segregation energy is that of the cell with the guest at a site, less that with it at the reference, 11.1 Å from the fault's middle. A negative one means that the fault binds the guest. The cell has a uniform background of opposite charge, and no free carriers. The record is for this charge alone, which needn't be the stable one. The fault is polar: in r²SCAN an electron's potential energy steps by +0.003 eV across it, as the height rises towards the cation face. So a positive guest lies 0.003 eV higher anywhere below the fault, until free carriers screen the step. Its energies are shifted to count from the crystal on the other side, with the repeated cell's own field taken out. Every method takes r²SCAN's step, so they agree more than they otherwise would. ", "method": "r²SCAN in VASP 6.6.1, with plane waves and PAW, in a fixed periodic cell of 168 sites, in which the faults lie 23 Å apart and the guest 13.9 Å from its images. The learned potential PET-MAD, which knows no charge, relaxed 18 starts, with the guest or its neighbours pushed off each site. r²SCAN relaxed every atom, from each ideal site, shaken and without symmetry. It took the PAW files As and Ga, and our own optimiser moved the atoms. Any Bader charges are critic2's, on VASP's grid, and any moments are within the PAW spheres. The plane waves had a cutoff of 350 eV, with Gaussian smearing of 0.01 eV, and energies are taken to zero width. The k-mesh was 2×2×1, shifted off Γ. Each final structure was run with and without spin, unless it had closed shells and a gap of over 0.4 eV, and the lower state kept. HSE06 and PBEsol repeated the main sites as single points on r²SCAN's structures, at 350 and 350 eV. The structures were scaled by 1.002 for PBEsol, which brings the pure host to that functional's own volume. HSE06 began from r²SCAN's spin, at the one k-point (¼, ¼, ¼) and with a coarser grid for the orbitals, and its energies add r²SCAN's change from those to its own mesh and grid. There is no spin–orbit coupling, and no vibration or temperature. Neighbours are listed out to 3.00 Å, or to 1.22 times the nearest one's distance if that is more. The clean fault's and the perfect crystal's values are from smaller cells, with their own meshes and cutoffs. VASP's warning BRMIX is harmless where it comes from starting a charged cell with neutral atoms' densities.", "known_errors": "No segregation energy has been checked against a measurement. Wider or longer cells moved ten guests' energies by 0.003 eV (3%) on average, and at most by 0.019. A search with about three times the starts, and harder shakes, changed one of 32 cases drawn at random by over 0.01 eV: an interstitial H, by 0.08. None of those guests had a lone pair. Any checks and tests that are quoted were made in another program, our DFT code, on like cells. On 33 cases in semiconductors, the two programs' segregation energies differed on average by 0.005 eV (2%) in r²SCAN and 0.004 (2%) in HSE06, and at most by 0.04 of 1.5 eV.", "segregation_energy_on_the_site_nearest_the_fault's_middle_eV": {"r2SCAN": -0.032, "HSE06": -0.035, "PBEsol": -0.034}, "agreement": "The methods agree on the sign. They span 0.003, or 9% of their mean size.", "lowest_site_near_the_fault": {"height_ang": -2.05, "segregation_energy_eV": {"r2SCAN": -0.043, "HSE06": -0.041, "PBEsol": -0.049}}, "sites": [{"height_ang": 1.23, "segregation_energy_eV": {"r2SCAN": -0.032, "HSE06": -0.035, "PBEsol": -0.034}, "r2SCAN": {"without_the_guest": {"stacking": "cubic", "neighbours_ang": "4 Ga at 2.457"}, "neighbours_ang": "1 Ga at 2.049, 1 Ga at 2.055, 1 Ga at 2.827, 1 Ga at 2.884", "gap_on_a_mesh_that_misses_the_band_edges_eV": 1.18}}, {"height_ang": -2.05, "segregation_energy_eV": {"r2SCAN": -0.043, "HSE06": -0.041, "PBEsol": -0.049}, "r2SCAN": {"without_the_guest": {"stacking": "hexagonal", "neighbours_ang": "3 Ga at 2.457, 1 Ga at 2.469"}, "neighbours_ang": "1 Ga at 2.040, 1 Ga at 2.046, 1 Ga at 2.857, 1 Ga at 2.864", "gap_on_a_mesh_that_misses_the_band_edges_eV": 1.15}}, {"height_ang": 4.52, "segregation_energy_eV": {"r2SCAN": -0.039}, "r2SCAN": {"without_the_guest": {"stacking": "hexagonal", "neighbours_ang": "3 Ga at 2.457, 1 Ga at 2.470"}, "neighbours_ang": "1 Ga at 2.031, 1 Ga at 2.047, 1 Ga at 2.857, 1 Ga at 2.868", "gap_on_a_mesh_that_misses_the_band_edges_eV": 1.14}}, {"height_ang": -5.34, "segregation_energy_eV": {"r2SCAN": -0.041}, "r2SCAN": {"without_the_guest": {"stacking": "cubic", "neighbours_ang": "4 Ga at 2.458"}, "neighbours_ang": "2 Ga at 2.053, 1 Ga at 2.826, 1 Ga at 2.850", "gap_on_a_mesh_that_misses_the_band_edges_eV": 1.1}}, {"height_ang": -8.62, "segregation_energy_eV": {"r2SCAN": 0.0}, "r2SCAN": {"without_the_guest": {"stacking": "cubic", "neighbours_ang": "4 Ga at 2.456"}, "neighbours_ang": "2 Ga at 2.038, 1 Ga at 2.848, 1 Ga at 2.856", "gap_on_a_mesh_that_misses_the_band_edges_eV": 1.06}}, {"height_ang": 11.07, "role": "the reference", "stands_at_eV": 0.0, "r2SCAN": {"without_the_guest": {"stacking": "cubic", "neighbours_ang": "4 Ga at 2.456"}, "neighbours_ang": "2 Ga at 2.038, 1 Ga at 2.852, 1 Ga at 2.861", "gap_on_a_mesh_that_misses_the_band_edges_eV": 1.1}}], "clean_fault_r2SCAN": {"energy_mJ_per_m2": 49.5, "expansion_along_the_normal_ang": 0.04, "volume_for_each_site_ang3": 22.85}, "perfect_crystal_r2SCAN": {"space_group": "F-43m (216)", "unstrained_cell_to_which_the_indices_refer": {"a_ang": 5.672, "b_ang": 5.672, "c_ang": 5.672, "alpha": 90.0, "beta": 90.0, "gamma": 90.0}, "bulk_modulus_at_fixed_shape_and_sites_GPa": 74, "unstrained_gap_on_its_own_denser_mesh_eV": 0.98}, "structures_r2SCAN": {"about": "The atoms are those nearest the guest, in Å from it, with z along the fault's normal.", "cell_ang": [[12.032, -6.947, 0.0], [0.0, 13.893, 0.0], [0.0, 0.0, 22.962]], "at_a_height_of_1.23_ang": ["Ga 0.186 -1.879 0.797", "Ga 1.725 0.782 0.797", "Ga -2.298 1.326 0.978", "Ga 0.015 -0.009 -2.884", "As -1.855 -3.315 0.038", "As 1.945 3.266 0.037", "As 1.997 -3.423 0.014", "As 3.965 -0.016 0.014", "As 0.014 -2.281 3.262", "As 1.983 1.130 3.262", "As -1.983 3.504 -0.014", "As -4.027 -0.034 -0.014", "As -2.042 -1.186 -3.278", "As 0.006 2.362 -3.278", "As 2.064 -1.191 -3.283", "As -1.995 1.153 3.360", "Ga 0.046 -0.025 4.185"], "at_the_reference": ["Ga -0.193 1.871 0.784", "Ga -1.718 -0.769 0.784", "Ga -0.015 0.009 -2.852", "Ga 2.332 -1.345 0.967", "As -1.940 -3.260 0.036", "As 1.854 3.311 0.036", "As -1.979 -1.119 3.240", "As -0.019 2.274 3.240", "As -1.997 3.422 0.014", "As -3.962 0.020 0.013", "As 2.038 1.183 -3.279", "As -0.004 -2.356 -3.279", "As 1.989 -3.513 -0.018", "As 4.039 0.036 -0.017", "As 2.000 -1.154 3.332", "As -2.060 1.190 -3.284"]}, "run_times": ["r²SCAN relaxation of the perfect crystal, in VASP (2 atoms): 119 s on 16 vCPUs (AMD EPYC).", "r²SCAN relaxation of a fault, with single points of it and of the perfect crystal, in VASP, 2 runs (14 to 32 atoms): 444 to 1,032 s each on 32 vCPUs (AMD EPYC).", "a search of a guest's sites and forms on the learned potential PET-MAD (168 atoms): 190 s on 16 vCPUs (AMD EPYC).", "r²SCAN runs of the wide cell without a guest, in VASP, 2 runs (168 atoms): 524 to 2,397 s each on 32 vCPUs (AMD EPYC).", "r²SCAN relaxation and single point of a guest at one site, in VASP, 6 runs (167 atoms): 2,958 to 4,679 s each on 32 vCPUs (AMD EPYC).", "HSE06 single points on r²SCAN's structures, in VASP, 3 runs (167 atoms): 1,575 to 2,285 s each on 32 vCPUs (AMD EPYC, Intel Xeon).", "PBEsol search for the perfect crystal's volume, in VASP (2 atoms): 22 s on 16 vCPUs (Intel Xeon).", "PBEsol single points on r²SCAN's structures, in VASP, 3 runs (167 atoms): 156 to 185 s each on 32 vCPUs (AMD EPYC, Intel Xeon)."]}